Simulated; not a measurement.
{"series": "Core-level shifts of the host's atoms around a guest on a site of Si next to Mg on a site of Si in 4H-SiC", "what_changes": "the guest and the charge, and with them at times the shape or the kind of site", "about": "These values are gathered from the members' own records, and the series may have further members that aren't given here. A pair of members is compared in the methods that have both. The methods disagree on it if two put it in opposite orders, each by more than any stated margin, and it's otherwise too close to tell if one is within that margin. Signs are counted likewise. A percentage is null where the mean size is within the margin. Agreement between methods doesn't show that they're right.", "quantities": [{"quantity": "the C 1s shift of any C that is bonded to H, or else of the defect's own C, or else of the one whose bonds it changes most, or if our count of bonds finds none, of the one within 5.5 Å that has the largest initial-state shift, against its own site in the perfect crystal (or, if it's on none, the mean of the sites), in eV", "methods_and_checks": ["Each is a ΔSCF shift in VASP, with a whole core hole, on r²SCAN's structure in a cell of 160 sites, and is positive for a higher binding energy. A small v is a vacancy. This method missed its lab check: r²SCAN's shifts of hosts' atoms were a mean 56% off those measured for the same bonds at surfaces, at interfaces and in films, mostly too large at charged defects and too small at neutral ones, and its shifts of guests were 89% off. That of Si–H in silicon had the wrong sign, and no metal's line was checked."], "members": [{"member": "As_Si–Mg_Si(-1)", "note": "The C is on or near a site of its own, 1.8 Å from the nearest part of the defect, and has 2 Si at 1.83 to 1.84 Å, 1 As at 1.85 Å and 1 Mg at 2.09 Å. The site of Si that holds Mg is of kind 1 of 2, which has 4 C at 1.88 to 1.89 Å in the perfect crystal. The site of Si that holds As is of kind 1 of 2, which has 4 C at 1.88 to 1.89 Å in the perfect crystal. Another C's initial-state shift in r²SCAN is the other way, +0.49 eV against this one's -0.72.", "r²SCAN": -0.8, "HSE06": -0.81, "PBEsol": -0.76}, {"member": "Be_Si–Mg_Si(-2)", "note": "The C is on or near a site of its own, 1.8 Å from the nearest part of the defect, and has 1 Be at 1.77 Å, 2 Si at 1.84 to 1.85 Å and 1 Mg at 2.18 Å. The site of Si that holds Mg is of kind 1 of 2, which has 4 C at 1.88 to 1.89 Å in the perfect crystal. The site of Si that holds Be is of kind 1 of 2, which has 4 C at 1.88 to 1.89 Å in the perfect crystal. In the search for starts, another spin was too close to this closed shell to tell which is lower. With the hole the lowest empty level lies only 0.08 eV in r²SCAN and 0.07 eV in PBEsol above the highest filled one, at this k-point, and the far atoms feel only part of the charge that they do of a hole in the perfect crystal (51% in r²SCAN, 52% in HSE06 and 52% in PBEsol). So some charge may have fallen towards that hole, or another final state may lie close by, and this shift is less sure.", "r²SCAN": -1.67, "HSE06": -1.4, "PBEsol": -1.62}], "agreement": {"margin": 0.1, "all methods": {"on_each_member's_sign": {"agree": 2, "disagree": 0}, "on_each_pair's_order": {"agree": 1, "disagree": 0}}, "HSE06 against r²SCAN": {"on_each_member's_sign": {"agree": 2, "disagree": 0}, "on_each_pair's_order": {"agree": 1, "disagree": 0}, "mean_difference": 0.13, "mean_absolute_difference_as_percent_of_the_mean_size": 11.3, "mean_absolute_difference_in_changes_between_members_as_percent_of_their_mean_size": 32.2}, "PBEsol against r²SCAN": {"on_each_member's_sign": {"agree": 2, "disagree": 0}, "on_each_pair's_order": {"agree": 1, "disagree": 0}, "mean_difference": 0.045, "mean_absolute_difference_as_percent_of_the_mean_size": 3.6, "mean_absolute_difference_in_changes_between_members_as_percent_of_their_mean_size": 1.1}}}]}